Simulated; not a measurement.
{"material": "Fm-3m NdS(100) on C2/c Y₂SiO₅(10-1)", "family": "metals on semiconductors and insulators", "design": {"substrate": "Y2SiO5", "film": "NdS", "fit": 1}, "method": "One abrupt interface between two stoichiometric slabs in vacuum, at 0 K, with the film strained to the substrate. Indices are on the axes of each space group's standard setting. Each crystal was relaxed beforehand in r²SCAN+rVV10 in VASP. The learned potential PET-MAD ranked its faces and endings, and with D3 chose the arrangement, and but for magnetic metals and some other magnets set the film's thinning and inner displacements and each slab's far face, which DFT holds as they are. r²SCAN+rVV10 in our DFT code (PAW, 480 eV, dipole correction) relaxed up to 6 Å on each side of the interface, and the same atoms of each slab alone, for up to three pairs of endings. The values are those of the pair with the highest work of separation less the cost of its two cuts, which is the potential's less what the bare slabs gain in DFT. Band edges are those of the unstrained bulk crystals in HSE06, plus any spin–orbit shift from r²SCAN in VASP, lined up by the atoms' potentials in each slab's middle, and followed to the interface along any field there.", "check_against_measurements": {"summary": "The barriers were compared with published measurements on 249 pairs, whatever face was measured and with a pair's two barriers related by its measured gap, and were 0.45 eV off for electrons and 0.53 for holes (root mean square), with the largest misses on wide gaps. Their differences between two substrates under one metal beat predicting none, though for electrons only narrowly without the gaps of over 5 eV, but those between two metals on one substrate didn't: they were 0.44 eV off against 0.38, though 70% of those measured at 0.2 eV or more had the right sign. The works were compared with those of 62 pairs, mostly from liquid drops on ceramics or glass and then raised by 28% (the median by which the solid metals' calculated surface energies exceed their liquids' measured surface tensions), and were 0.76 J/m² too high on average, most of all on nitrides, SiC and diamond, and their differences were worse than predicting none (1.04 against 0.54 J/m²). The dipole is unchecked. Where two metals' barriers were calculated to differ by 0.65 eV or more, the measured difference was typically a third of that, so a ranking of metals is the calculation's, and may not hold in real contacts. The 25 electron barriers that were calculated at 0.6 eV or less, with 1.5 eV or more for holes, were 0.5 eV too low on average. About a fifth of the library was added after this comparison: most of its magnets, ordered alloys and semimetals, every crystal of over 24 atoms, and those with Pr, Nd or a noble gas. Eleven electron barriers with those metals, seven of them Cr's, were then 0.77 eV off, or 0.43 without Cr on BN, which was 2.2 eV too low. Three more were stopped unfinished.", "properties": {"electron barrier": {"bar": "missed, with an error in a change of substrate of 0.63 eV, against a bar of 0.40 and 1.31 for predicting no change", "least_change_taken_as_resolved": "0.65 eV"}, "hole barrier": {"bar": "missed, with an error in a change of substrate of 0.80 eV, against a bar of 0.40 and 1.71 for predicting no change", "least_change_taken_as_resolved": "0.8 eV"}}, "failed": {"a barrier's change between two metals on one substrate": "an error of 0.44 eV, against a bar of 0.40 and 0.38 for predicting no change", "work of separation": "an error in a change of 1.04 J/m², against a bar of 0.45 and 0.54 for predicting no change"}}, "warnings": ["The 4f electrons of Nd are held in the core, as for a trivalent atom, by pslibrary's PAW files with an added f projector that was set by agreement with VASP.", "Only those faces of Y₂SiO₅ that have small cells were tried, so it may have one of lower energy.", "Nothing tests how far the two crystals would react in time, or whether this interface could be grown. Other faces, endings or oxygen contents can give very different values."], "caution": "Some of these results are doubtful; see the notes after them.", "substrate": {"formula": "Y2SiO5", "space_group": "C2/c", "lattice_lengths_A": [14.412, 6.704, 10.377], "face": "(10-1)", "cells_in_the_ending": 1, "outer_planes_before_relaxing": "O₂, Y₂O₂ at 0.4 Å, Si₂O₂ at 1.2 Å, Y₂O₂ at 1.8 Å", "on_the_relaxed_bare_face": "each element's outermost atom lies at a depth of 0.0 Å for O, 0.6 Å for Y and 1.1 Å for Si", "hse06_gap_eV": 6.56, "r2scan_rvv10_gap_without_spin_orbit_coupling_eV": 5.42, "spin_orbit_coupling_included": true, "bare_ionisation_energy_eV": 7.17, "bare_electron_affinity_eV": 0.61}, "film": {"formula": "NdS", "space_group": "Fm-3m", "lattice_lengths_A": [5.735, 5.735, 5.735], "face": "(100)", "cells_in_the_ending": 1, "outer_planes_before_relaxing": "NdS, NdS at 2.9 Å", "on_the_relaxed_bare_face": "each element's outermost atom lies at a depth of 0.0 Å for S and 0.3 Å for Nd", "note": "The lattice lengths are the unstrained crystal's, and the bare levels the strained film's.", "bare_work_function_eV": 2.39}, "fit": "10 cells of NdS(100) on 2 of Y₂SiO₅(10-1), with [021] along [101], in 167.4 Å² and 356 atoms; the film is strained by +4.5% and −2.6% in the plane and −0.1% along its normal", "values": {"electron_barrier_eV": 1.47, "hole_barrier_eV": 5.09, "work_of_separation_J_per_m2": 0.89, "shortest_distance_across_A": 2.4, "interface_dipole_eV": 0.31}, "standard_errors": {"work_of_separation_J_per_m2": 0.07, "electron_barrier_eV": 0.15, "hole_barrier_eV": 0.15, "interface_dipole_eV": 0.36, "shortest_distance_across_A": 0.01}, "definitions": {"electron_barrier_eV": "The substrate's conduction edge less the Fermi level.", "hole_barrier_eV": "The Fermi level less the substrate's valence edge.", "work_of_separation_J_per_m2": "The energy to part the interface into two relaxed slabs, with the film still strained.", "shortest_distance_across_A": "The shortest distance between an atom of the substrate and one of the film.", "interface_dipole_eV": "How far joining raises the film's levels against the substrate's, from where a common vacuum level puts them.", "standard_errors": "Rough allowances for tied endings, a field in a slab, charge in r²SCAN's bands or a semimetal's gap on the k-mesh. They aren't statistical, and leave out the method's own error."}, "search": ["the learned potential PET-MAD, with D3's dispersion, relaxed 32 placings of 2 pairs of endings, and has a work of separation of 0.95 J/m² for this one", "Y₂SiO₅ ends, before relaxing and in one cell of its face, in O₂, Y₂O₂ at 0.4 Å, Si₂O₂ at 1.2 Å, Y₂O₂ at 1.8 Å", "NdS ends, before relaxing and in one cell of its face, in NdS, NdS at 2.9 Å", "the potential has no spin, and was given La in place of Nd"], "other_endings": ["in the same DFT with Y₂SiO₅ ending in O₄, Y₂ at 0.4 Å, Si₂O₂ at 1.0 Å, Y₂O₂ at 1.7 Å, which ranks 0.02 J/m² behind: electron barrier 1.18 eV, hole barrier 5.38 eV, dipole −0.41 eV and work of separation 0.75 J/m², with a bare ionisation energy of 8.18 eV for Y₂SiO₅ and Nd–O nearest across (its joined cell's furthest atom, of O, moved 1.05 Å)", "another pair of endings ties with the first, in this ranking or in the potential's alone, so its values could have come first"], "bonding": "shortest distance across 2.40 Å (Nd–O, the film's atom first); contacts within 1.17 times their covalent radii and 0.7 Å of both atoms' shortest: Nd–O 5.4 per nm² at 2.40–2.82 Å, S–Y 3.6 per nm² at 2.88–3.22 Å", "structure": {"cell_A": [[0.0, 12.488, 0.0], [-13.408, 0.0, 0.0], [0.0, 0.0, 48.0]], "symbols": "O O O O Y Y Si Si O O Y Y O O O O O O O O Y Y O O Si Si Y Y O O O O O O O O Y Y Si Si O O Y Y O O O O O O O O Y Y O O Si Si Y Y O O O O O O O O Y Y Si Si O O Y Y O O O O O O O O Y Y O O Si Si Y Y O O O O O O O O Y Y Si Si O O Y Y O O O O O O O O Y Y O O Si Si Y Y O O O O O O O O Y Y Si Si O O Y Y O O O O O O O O Y Y O O Si Si Y Y O O O O O O O O Y Y Si Si O O Y Y O O O O O O O O Y Y O O Si Si Y Y O O O O O O O O Y Y Si Si O O Y Y O O O O O O O O Y Y O O Si Si Y Y O O O O O O O O Y Y Si Si O O Y Y O O O O O O O O Y Y O O Si Si Y Y O O O O Nd S Nd S Nd S Nd S Nd S Nd S Nd S Nd S Nd S Nd S Nd S Nd S Nd S Nd S Nd S Nd S Nd S Nd S Nd S Nd S Nd S Nd S Nd S Nd S Nd S Nd S Nd S Nd S Nd S Nd S Nd S Nd S Nd S Nd S Nd S Nd S Nd S Nd S Nd S Nd S Nd S Nd S Nd S Nd S Nd S Nd S Nd S Nd S Nd S Nd S", "substrate_atoms": 256, "positions_from_the_learned_potential_A": [[-0.6, 12.44, 6.98], [-2.76, 6.2, 6.98], [-5.33, 5.32, 7.42], [-4.73, 11.56, 7.42], [-2.55, 11.78, 7.56], [-0.8, 5.54, 7.57], [-3.92, 5.9, 8.05], [-6.14, 12.14, 8.05], [-0.7, 3.56, 8.17], [-2.65, 9.8, 8.17], [-4.81, 9.42, 8.68], [-5.24, 3.18, 8.68], [-3.49, 4.62, 8.99], [-13.27, 10.86, 8.99], [-4.24, 7.21, 8.99], [-5.81, 0.96, 8.99], [-2.33, 12.09, 9.7], [-1.03, 5.85, 9.71], [-3.4, 2.07, 9.82], [-6.66, 8.31, 9.82], [-1.61, 9.9, 10.1], [-1.74, 3.65, 10.1], [-6.09, 3.32, 10.61], [-3.96, 9.56, 10.61], [-2.77, 0.82, 10.65], [-0.58, 7.07, 10.66], [-4.15, 7.39, 11.28], [-5.91, 1.15, 11.28], [-1.47, 1.47, 11.41], [-1.88, 7.71, 11.41], [-6.22, 6.57, 11.78], [-3.84, 0.33, 11.77], [-3.78, 5.27, 12.01], [-6.27, 11.52, 12.01], [-1.94, 10.41, 12.42], [-1.41, 4.16, 12.42], [-5.86, 4.43, 12.49], [-4.2, 10.67, 12.49], [-0.61, 11.03, 13.16], [-2.74, 4.79, 13.16], [-4.0, 8.52, 13.23], [-6.06, 2.27, 13.23], [-1.64, 1.94, 13.71], [-1.71, 8.19, 13.71], [-6.7, 9.72, 13.9], [-3.36, 3.47, 13.9], [-0.98, 12.25, 14.15], [-2.37, 6.0, 14.15], [-5.72, 4.72, 14.74], [-4.33, 10.96, 14.74], [-0.01, 7.25, 14.99], [-3.34, 1.0, 14.99], [-5.06, 2.53, 15.18], [-4.99, 8.78, 15.18], [-2.7, 8.45, 15.66], [-0.65, 2.2, 15.66], [-6.09, 5.93, 15.73], [-3.96, 12.18, 15.73], [-0.85, 0.05, 16.4], [-2.5, 6.29, 16.4], [-4.77, 6.56, 16.48], [-5.29, 0.31, 16.48], [-2.91, 11.69, 16.88], [-0.44, 5.44, 16.88], [-0.44, 10.4, 17.08], [-2.91, 4.16, 17.08], [-5.29, 3.05, 17.48], [-4.77, 9.29, 17.48], [-2.5, 9.55, 17.55], [-0.85, 3.31, 17.55], [-3.96, 3.67, 18.23], [-6.09, 9.91, 18.23], [-0.65, 1.16, 18.3], [-2.7, 7.4, 18.3], [-4.99, 7.07, 18.78], [-5.06, 0.82, 18.78], [-3.34, 2.36, 18.97], [-0.01, 8.6, 18.97], [-4.33, 4.89, 19.22], [-5.72, 11.13, 19.22], [-2.37, 9.84, 19.81], [-0.98, 3.6, 19.81], [-3.36, 12.37, 20.06], [-6.7, 6.13, 20.06], [-1.71, 7.66, 20.25], [-1.64, 1.41, 20.25], [-6.06, 1.08, 20.73], [-4.0, 7.33, 20.73], [-2.74, 11.06, 20.8], [-0.61, 4.81, 20.8], [-4.22, 5.13, 21.41], [-5.84, 11.44, 21.44], [-1.41, 11.64, 21.58], [-1.96, 5.38, 21.56], [-6.26, 4.3, 21.93], [-3.8, 10.6, 21.96], [-3.86, 2.97, 22.36], [-6.22, 9.25, 22.18], [-1.9, 8.07, 22.49], [-1.5, 1.81, 22.54], [-5.93, 2.23, 22.68], [-4.15, 8.45, 22.57], [-0.62, 8.71, 23.25], [-2.71, 2.5, 23.39], [-4.13, 6.26, 23.35], [-6.11, 0.08, 23.5], [-1.47, 12.23, 23.93], [-1.95, 6.05, 23.8], [-6.76, 7.85, 24.48], [-3.18, 1.32, 24.43], [-1.03, 10.0, 24.13], [-2.18, 3.8, 24.2], [-5.9, 2.47, 24.99], [-3.63, 8.47, 24.72], [-11.67, 4.42, 25.24], [-3.86, 11.0, 25.55], [-5.14, 0.26, 25.43], [-4.83, 6.58, 25.44], [-2.78, 5.9, 25.79], [-0.43, 12.03, 25.78], [-6.25, 3.77, 25.93], [-3.63, 9.46, 26.02], [-0.18, 9.95, 26.16], [-2.56, 3.93, 26.36], [-4.84, 4.19, 26.72], [-4.99, 8.73, 26.78], [-2.22, 9.36, 26.86], [-0.37, 4.2, 26.67], [-7.3, 12.44, 6.98], [-9.46, 6.2, 6.98], [-12.03, 5.32, 7.42], [-11.43, 11.56, 7.42], [-9.26, 11.78, 7.56], [-7.5, 5.54, 7.57], [-10.62, 5.9, 8.05], [-12.84, 12.14, 8.05], [-7.41, 3.56, 8.17], [-9.35, 9.8, 8.17], [-11.52, 9.42, 8.68], [-11.95, 3.18, 8.68], [-10.19, 4.62, 8.99], [-6.56, 10.86, 8.99], [-10.94, 7.21, 8.99], [-12.51, 0.96, 8.99], [-9.03, 12.09, 9.7], [-7.73, 5.85, 9.71], [-10.1, 2.07, 9.82], [-13.36, 8.31, 9.82], [-8.31, 9.9, 10.1], [-8.45, 3.65, 10.1], [-12.8, 3.32, 10.61], [-10.67, 9.56, 10.61], [-9.48, 0.82, 10.65], [-7.29, 7.07, 10.66], [-10.85, 7.39, 11.28], [-12.61, 1.15, 11.28], [-8.17, 1.47, 11.41], [-8.59, 7.71, 11.41], [-12.93, 6.57, 11.78], [-10.54, 0.33, 11.77], [-10.49, 5.27, 12.01], [-12.98, 11.52, 12.01], [-8.64, 10.41, 12.42], [-8.12, 4.16, 12.42], [-12.56, 4.43, 12.49], [-10.9, 10.67, 12.49], [-7.32, 11.03, 13.16], [-9.44, 4.79, 13.16], [-10.7, 8.52, 13.23], [-12.76, 2.27, 13.23], [-8.35, 1.94, 13.71], [-8.41, 8.19, 13.71], [-13.4, 9.72, 13.9], [-10.06, 3.47, 13.9], [-7.69, 12.25, 14.15], [-9.07, 6.0, 14.15], [-12.43, 4.72, 14.74], [-11.04, 10.96, 14.74], [-6.71, 7.25, 14.99], [-10.05, 1.0, 14.99], [-11.77, 2.53, 15.18], [-11.7, 8.78, 15.18], [-9.41, 8.45, 15.66], [-7.35, 2.2, 15.66], [-12.8, 5.93, 15.73], [-10.67, 12.18, 15.73], [-7.55, 0.05, 16.4], [-9.21, 6.29, 16.4], [-11.47, 6.56, 16.48], [-11.99, 0.31, 16.48], [-9.62, 11.69, 16.88], [-7.14, 5.44, 16.88], [-7.14, 10.4, 17.08], [-9.62, 4.16, 17.08], [-11.99, 3.05, 17.48], [-11.47, 9.29, 17.48], [-9.21, 9.55, 17.55], [-7.55, 3.31, 17.55], [-10.67, 3.67, 18.23], [-12.8, 9.91, 18.23], [-7.35, 1.16, 18.3], [-9.41, 7.4, 18.3], [-11.7, 7.07, 18.78], [-11.77, 0.82, 18.78], [-10.05, 2.36, 18.97], [-6.71, 8.6, 18.97], [-11.04, 4.89, 19.22], [-12.43, 11.13, 19.22], [-9.07, 9.84, 19.81], [-7.69, 3.6, 19.81], [-10.06, 12.37, 20.06], [-13.4, 6.13, 20.06], [-8.41, 7.66, 20.25], [-8.35, 1.41, 20.25], [-12.76, 1.08, 20.73], [-10.7, 7.33, 20.73], [-9.44, 11.06, 20.8], [-7.32, 4.81, 20.8], [-10.88, 5.19, 21.46], [-12.58, 11.39, 21.42], [-8.13, 11.67, 21.59], [-8.61, 5.45, 21.61], [-12.96, 4.37, 21.96], [-10.5, 10.59, 21.94], [-10.54, 3.03, 22.25], [-12.95, 9.14, 22.14], [-8.56, 8.16, 22.63], [-8.21, 1.85, 22.59], [-12.63, 2.21, 22.57], [-10.86, 8.49, 22.55], [-7.29, 8.9, 23.32], [-9.42, 2.65, 23.35], [-10.62, 6.44, 23.43], [-12.65, 0.05, 23.34], [-8.38, 12.27, 23.76], [-8.38, 6.06, 24.0], [-0.15, 7.45, 24.23], [-9.95, 1.6, 24.48], [-7.65, 10.22, 24.18], [-8.91, 3.94, 24.16], [-13.18, 2.27, 24.76], [-11.38, 8.98, 24.81], [-6.56, 5.14, 25.08], [-10.07, 11.36, 24.81], [-11.82, 0.35, 25.38], [-11.62, 6.65, 25.32], [-9.55, 6.02, 26.09], [-6.68, 11.67, 26.59], [-12.68, 3.32, 25.88], [-10.47, 10.04, 25.66], [-7.11, 9.6, 26.27], [-9.75, 3.72, 26.23], [-11.69, 2.32, 26.78], [-11.52, 10.78, 26.7], [-9.3, 9.24, 26.43], [-7.59, 3.39, 26.82], [-5.45, 8.03, 40.76], [-2.76, 6.78, 41.02], [-2.76, 6.78, 37.96], [-5.45, 8.03, 37.94], [-5.45, 8.02, 35.01], [-2.76, 6.77, 35.01], [-2.74, 6.75, 32.08], [-1.42, 9.26, 32.13], [-5.32, 8.06, 29.23], [-2.79, 6.66, 29.08], [-1.42, 9.28, 40.76], [-12.15, 8.03, 41.02], [-12.15, 8.03, 37.96], [-1.42, 9.28, 37.94], [-1.42, 9.27, 35.01], [-12.15, 8.02, 35.01], [-12.14, 8.01, 32.1], [-10.8, 10.51, 32.01], [-1.56, 9.19, 29.25], [-12.33, 7.89, 27.9], [-10.81, 10.52, 40.76], [-8.13, 9.28, 41.02], [-8.12, 9.28, 37.96], [-10.81, 10.53, 37.94], [-10.81, 10.52, 35.01], [-8.13, 9.27, 35.01], [-8.14, 9.27, 32.06], [-6.8, 11.77, 32.04], [-10.84, 10.48, 29.04], [-7.99, 9.28, 29.07], [-4.1, 4.28, 40.76], [-1.42, 3.03, 41.02], [-1.42, 3.03, 37.96], [-4.11, 4.28, 37.94], [-4.1, 4.28, 35.01], [-1.42, 3.03, 35.01], [-1.43, 3.04, 32.05], [-0.06, 5.53, 32.0], [-4.33, 4.3, 29.32], [-1.62, 3.05, 29.09], [-0.08, 5.53, 40.76], [-10.81, 4.28, 41.02], [-10.81, 4.28, 37.96], [-0.08, 5.53, 37.94], [-0.08, 5.53, 35.01], [-10.81, 4.28, 35.01], [-10.81, 4.31, 32.0], [-9.48, 6.79, 31.92], [-0.12, 5.45, 29.07], [-10.64, 4.37, 28.94], [-9.47, 6.78, 40.76], [-6.79, 5.53, 41.02], [-6.78, 5.53, 37.96], [-9.47, 6.78, 37.94], [-9.47, 6.77, 35.01], [-6.79, 5.53, 35.01], [-6.82, 5.54, 32.08], [-5.45, 8.03, 32.11], [-9.39, 6.91, 28.36], [-6.87, 5.68, 29.07], [-2.76, 0.53, 40.76], [-0.08, 11.77, 41.02], [-0.08, 11.77, 37.96], [-2.76, 0.54, 37.94], [-2.76, 0.53, 35.01], [-0.08, 11.77, 35.01], [-0.06, 11.75, 32.05], [-12.15, 1.79, 32.07], [-2.7, 0.49, 29.3], [-0.09, 11.7, 29.06], [-12.15, 1.78, 40.76], [-9.47, 0.53, 41.02], [-9.47, 0.53, 37.96], [-12.15, 1.79, 37.94], [-12.15, 1.78, 35.01], [-9.47, 0.53, 35.01], [-9.48, 0.53, 32.05], [-8.15, 3.04, 32.11], [-12.17, 1.82, 29.17], [-9.51, 0.56, 28.97], [-8.13, 3.03, 40.76], [-5.45, 1.78, 41.02], [-5.44, 1.78, 37.96], [-8.13, 3.03, 37.94], [-8.13, 3.03, 35.01], [-5.45, 1.78, 35.01], [-5.45, 1.78, 32.07], [-4.13, 4.28, 32.16], [-7.96, 3.03, 29.23], [-5.34, 1.71, 28.95], [-6.79, 11.77, 40.76], [-4.1, 10.52, 41.02], [-4.1, 10.52, 37.96], [-6.79, 11.78, 37.94], [-6.79, 11.77, 35.01], [-4.1, 10.52, 35.01], [-4.1, 10.53, 32.14], [-2.76, 0.53, 32.11], [-6.8, 11.85, 29.05], [-4.13, 10.6, 29.24]], "relaxed_positions_A": [[-0.6, 12.44, 6.98], [-2.76, 6.2, 6.98], [-5.33, 5.32, 7.42], [-4.73, 11.56, 7.42], [-2.55, 11.78, 7.56], [-0.8, 5.54, 7.57], [-3.92, 5.9, 8.05], [-6.14, 12.14, 8.05], [-0.7, 3.56, 8.17], [-2.65, 9.8, 8.17], [-4.81, 9.42, 8.68], [-5.24, 3.18, 8.68], [-3.49, 4.62, 8.99], [-13.27, 10.86, 8.99], [-4.24, 7.21, 8.99], [-5.81, 0.96, 8.99], [-2.33, 12.09, 9.7], [-1.03, 5.85, 9.71], [-3.4, 2.07, 9.82], [-6.66, 8.31, 9.82], [-1.61, 9.9, 10.1], [-1.74, 3.65, 10.1], [-6.09, 3.32, 10.61], [-3.96, 9.56, 10.61], [-2.77, 0.82, 10.65], [-0.58, 7.07, 10.66], [-4.15, 7.39, 11.28], [-5.91, 1.15, 11.28], [-1.47, 1.47, 11.41], [-1.88, 7.71, 11.41], [-6.22, 6.57, 11.78], [-3.84, 0.33, 11.77], [-3.78, 5.27, 12.01], [-6.27, 11.52, 12.01], [-1.94, 10.41, 12.42], [-1.41, 4.16, 12.42], [-5.86, 4.43, 12.49], [-4.2, 10.67, 12.49], [-0.61, 11.03, 13.16], [-2.74, 4.79, 13.16], [-4.0, 8.52, 13.23], [-6.06, 2.27, 13.23], [-1.64, 1.94, 13.71], [-1.71, 8.19, 13.71], [-6.7, 9.72, 13.9], [-3.36, 3.47, 13.9], [-0.98, 12.25, 14.15], [-2.37, 6.0, 14.15], [-5.72, 4.72, 14.74], [-4.33, 10.96, 14.74], [-0.01, 7.25, 14.99], [-3.34, 1.0, 14.99], [-5.06, 2.53, 15.18], [-4.99, 8.78, 15.18], [-2.7, 8.45, 15.66], [-0.65, 2.2, 15.66], [-6.09, 5.93, 15.73], [-3.96, 12.18, 15.73], [-0.85, 0.05, 16.4], [-2.5, 6.29, 16.4], [-4.77, 6.56, 16.48], [-5.29, 0.31, 16.48], [-2.91, 11.69, 16.88], [-0.44, 5.44, 16.88], [-0.44, 10.4, 17.08], [-2.91, 4.16, 17.08], [-5.29, 3.05, 17.48], [-4.77, 9.29, 17.48], [-2.5, 9.55, 17.55], [-0.85, 3.31, 17.55], [-3.96, 3.67, 18.23], [-6.09, 9.91, 18.23], [-0.65, 1.16, 18.3], [-2.7, 7.4, 18.3], [-4.99, 7.07, 18.78], [-5.06, 0.82, 18.78], [-3.34, 2.36, 18.97], [-0.01, 8.6, 18.97], [-4.33, 4.89, 19.22], [-5.72, 11.13, 19.22], [-2.37, 9.84, 19.81], [-0.98, 3.6, 19.81], [-3.36, 12.37, 20.06], [-6.7, 6.13, 20.06], [-1.71, 7.66, 20.25], [-1.64, 1.41, 20.25], [-6.06, 1.08, 20.73], [-4.0, 7.33, 20.73], [-2.74, 11.06, 20.8], [-0.61, 4.81, 20.8], [-4.2, 5.13, 21.44], [-5.89, 11.43, 21.5], [-1.41, 11.66, 21.57], [-1.95, 5.42, 21.54], [-6.24, 4.29, 21.89], [-3.83, 10.56, 21.92], [-3.81, 2.94, 22.25], [-6.27, 9.15, 21.97], [-1.95, 8.11, 22.46], [-1.44, 1.83, 22.48], [-5.88, 2.23, 22.65], [-4.21, 8.43, 22.58], [-0.67, 8.76, 23.23], [-2.65, 2.54, 23.31], [-4.15, 6.23, 23.32], [-5.95, 0.12, 23.44], [-1.33, 12.33, 23.93], [-2.0, 6.11, 23.86], [-6.68, 7.86, 24.33], [-3.11, 1.39, 24.42], [-1.02, 10.07, 24.09], [-2.17, 3.86, 24.09], [-5.93, 2.47, 24.91], [-3.55, 8.35, 24.69], [-11.69, 4.39, 25.11], [-4.34, 10.78, 25.55], [-5.11, 0.34, 25.48], [-4.86, 6.5, 25.46], [-2.82, 5.81, 25.8], [-0.32, 12.03, 25.76], [-6.31, 3.76, 25.85], [-3.71, 9.35, 25.97], [-0.14, 9.95, 26.15], [-2.61, 3.77, 26.24], [-4.89, 4.19, 26.62], [-5.0, 8.52, 26.72], [-2.27, 9.45, 26.74], [-0.41, 4.26, 26.53], [-7.3, 12.44, 6.98], [-9.46, 6.2, 6.98], [-12.03, 5.32, 7.42], [-11.43, 11.56, 7.42], [-9.26, 11.78, 7.56], [-7.5, 5.54, 7.57], [-10.62, 5.9, 8.05], [-12.84, 12.14, 8.05], [-7.41, 3.56, 8.17], [-9.35, 9.8, 8.17], [-11.52, 9.42, 8.68], [-11.95, 3.18, 8.68], [-10.19, 4.62, 8.99], [-6.56, 10.86, 8.99], [-10.94, 7.21, 8.99], [-12.51, 0.96, 8.99], [-9.03, 12.09, 9.7], [-7.73, 5.85, 9.71], [-10.1, 2.07, 9.82], [-13.36, 8.31, 9.82], [-8.31, 9.9, 10.1], [-8.45, 3.65, 10.1], [-12.8, 3.32, 10.61], [-10.67, 9.56, 10.61], [-9.48, 0.82, 10.65], [-7.29, 7.07, 10.66], [-10.85, 7.39, 11.28], [-12.61, 1.15, 11.28], [-8.17, 1.47, 11.41], [-8.59, 7.71, 11.41], [-12.93, 6.57, 11.78], [-10.54, 0.33, 11.77], [-10.49, 5.27, 12.01], [-12.98, 11.52, 12.01], [-8.64, 10.41, 12.42], [-8.12, 4.16, 12.42], [-12.56, 4.43, 12.49], [-10.9, 10.67, 12.49], [-7.32, 11.03, 13.16], [-9.44, 4.79, 13.16], [-10.7, 8.52, 13.23], [-12.76, 2.27, 13.23], [-8.35, 1.94, 13.71], [-8.41, 8.19, 13.71], [-13.4, 9.72, 13.9], [-10.06, 3.47, 13.9], [-7.69, 12.25, 14.15], [-9.07, 6.0, 14.15], [-12.43, 4.72, 14.74], [-11.04, 10.96, 14.74], [-6.71, 7.25, 14.99], [-10.05, 1.0, 14.99], [-11.77, 2.53, 15.18], [-11.7, 8.78, 15.18], [-9.41, 8.45, 15.66], [-7.35, 2.2, 15.66], [-12.8, 5.93, 15.73], [-10.67, 12.18, 15.73], [-7.55, 0.05, 16.4], [-9.21, 6.29, 16.4], [-11.47, 6.56, 16.48], [-11.99, 0.31, 16.48], [-9.62, 11.69, 16.88], [-7.14, 5.44, 16.88], [-7.14, 10.4, 17.08], [-9.62, 4.16, 17.08], [-11.99, 3.05, 17.48], [-11.47, 9.29, 17.48], [-9.21, 9.55, 17.55], [-7.55, 3.31, 17.55], [-10.67, 3.67, 18.23], [-12.8, 9.91, 18.23], [-7.35, 1.16, 18.3], [-9.41, 7.4, 18.3], [-11.7, 7.07, 18.78], [-11.77, 0.82, 18.78], [-10.05, 2.36, 18.97], [-6.71, 8.6, 18.97], [-11.04, 4.89, 19.22], [-12.43, 11.13, 19.22], [-9.07, 9.84, 19.81], [-7.69, 3.6, 19.81], [-10.06, 12.37, 20.06], [-13.4, 6.13, 20.06], [-8.41, 7.66, 20.25], [-8.35, 1.41, 20.25], [-12.76, 1.08, 20.73], [-10.7, 7.33, 20.73], [-9.44, 11.06, 20.8], [-7.32, 4.81, 20.8], [-10.85, 5.2, 21.52], [-12.58, 11.39, 21.44], [-8.15, 11.7, 21.59], [-8.61, 5.47, 21.58], [-12.93, 4.35, 21.92], [-10.55, 10.53, 21.86], [-10.48, 3.0, 22.18], [-12.99, 9.15, 22.09], [-8.62, 8.17, 22.62], [-8.15, 1.86, 22.62], [-12.57, 2.22, 22.57], [-10.9, 8.49, 22.57], [-7.28, 8.89, 23.2], [-9.38, 2.67, 23.33], [-10.67, 6.44, 23.43], [-12.58, 0.07, 23.32], [-8.18, 12.35, 24.06], [-8.43, 6.13, 24.08], [-0.19, 7.51, 24.22], [-9.94, 1.67, 24.51], [-7.48, 10.27, 23.99], [-8.94, 4.0, 24.11], [-13.26, 2.24, 24.71], [-11.4, 8.97, 24.77], [-6.62, 5.15, 25.04], [-10.04, 11.35, 24.66], [-11.72, 0.34, 25.4], [-11.67, 6.63, 25.35], [-9.62, 6.03, 26.09], [-7.02, 11.94, 26.13], [-12.73, 3.32, 25.78], [-10.38, 10.02, 25.54], [-6.97, 9.74, 26.12], [-9.8, 3.72, 26.19], [-11.76, 2.34, 26.7], [-11.39, 10.74, 26.64], [-9.11, 9.2, 26.06], [-7.65, 3.35, 26.71], [-5.55, 8.06, 40.4], [-2.87, 6.81, 40.66], [-2.87, 6.81, 37.6], [-5.55, 8.06, 37.58], [-5.55, 8.06, 34.65], [-2.87, 6.81, 34.65], [-2.85, 6.78, 31.79], [-1.54, 9.29, 31.88], [-5.44, 8.07, 29.1], [-2.91, 6.7, 28.92], [-1.53, 9.31, 40.4], [-12.26, 8.06, 40.66], [-12.25, 8.06, 37.6], [-1.53, 9.31, 37.58], [-1.53, 9.31, 34.65], [-12.26, 8.06, 34.65], [-12.26, 8.05, 31.79], [-10.89, 10.53, 31.81], [-1.75, 9.25, 29.09], [-12.39, 7.91, 27.94], [-10.92, 10.56, 40.4], [-8.23, 9.31, 40.66], [-8.23, 9.31, 37.6], [-10.92, 10.56, 37.58], [-10.92, 10.55, 34.65], [-8.23, 9.31, 34.65], [-8.24, 9.33, 31.75], [-6.89, 11.8, 31.8], [-10.91, 10.58, 28.98], [-8.08, 9.34, 28.84], [-4.21, 4.31, 40.4], [-1.53, 3.07, 40.66], [-1.53, 3.07, 37.6], [-4.21, 4.32, 37.58], [-4.21, 4.31, 34.65], [-1.53, 3.06, 34.65], [-1.49, 3.06, 31.76], [-0.18, 5.56, 31.75], [-4.43, 4.33, 29.11], [-1.72, 3.01, 28.88], [-0.19, 5.56, 40.4], [-10.92, 4.32, 40.66], [-10.91, 4.31, 37.6], [-0.19, 5.57, 37.58], [-0.19, 5.56, 34.65], [-10.92, 4.31, 34.65], [-10.93, 4.33, 31.75], [-9.57, 6.82, 31.63], [-0.3, 5.43, 28.89], [-10.78, 4.36, 28.84], [-9.58, 6.81, 40.4], [-6.89, 5.56, 40.66], [-6.89, 5.56, 37.6], [-9.58, 6.81, 37.58], [-9.57, 6.81, 34.65], [-6.89, 5.56, 34.65], [-6.9, 5.56, 31.76], [-5.56, 8.04, 31.88], [-9.44, 6.86, 28.43], [-6.91, 5.67, 28.84], [-2.87, 0.57, 40.4], [-0.19, 11.81, 40.66], [-0.19, 11.81, 37.6], [-2.87, 0.57, 37.58], [-2.87, 0.56, 34.65], [-0.19, 11.8, 34.65], [-0.14, 11.75, 31.75], [-12.24, 1.8, 31.84], [-2.78, 0.47, 29.09], [-0.2, 11.69, 28.86], [-12.26, 1.82, 40.4], [-9.58, 0.57, 40.66], [-9.57, 0.57, 37.6], [-12.26, 1.82, 37.58], [-12.26, 1.81, 34.65], [-9.57, 0.56, 34.65], [-9.59, 0.55, 31.73], [-8.27, 3.07, 31.87], [-12.27, 1.79, 29.03], [-9.61, 0.63, 28.77], [-8.23, 3.07, 40.4], [-5.55, 1.82, 40.66], [-5.55, 1.82, 37.6], [-8.23, 3.07, 37.58], [-8.23, 3.06, 34.65], [-5.55, 1.81, 34.65], [-5.59, 1.81, 31.72], [-4.2, 4.29, 31.88], [-8.01, 3.05, 29.08], [-5.43, 1.71, 28.73], [-6.89, 11.81, 40.4], [-4.21, 10.56, 40.66], [-4.21, 10.56, 37.6], [-6.89, 11.81, 37.58], [-6.89, 11.8, 34.65], [-4.21, 10.55, 34.65], [-4.21, 10.54, 31.82], [-2.87, 0.56, 31.83], [-7.0, 11.93, 28.96], [-4.29, 10.63, 28.98]], "largest_force_eV_per_A": 0.071}, "notes_on_the_results": {"known_limit": "Against measurements of liquid metals on crystals with a gap, this method's works of separation did worse than predicting no change. They are those of ideal, clean faces, and can be many times the measured ones, above all on diamond, SiC and nitrides. Our DFT code often warns that a k-mesh, which is shifted off Γ, lacks the crystal's symmetry. For 107 bulk crystals with that warning, the HSE06 gaps were within 0.1 eV of VASP's. Its effect on the slabs is untested. ", "warnings": ["The joined cell has rearranged, moving an atom of O in Y₂SiO₅ by 2.1 Å, and another search could end elsewhere."]}, "run_times": ["structure search with the learned potential PET-MAD and D3 (356 atoms): 2,216 s on 16 vCPUs (AMD EPYC).", "r²SCAN+rVV10 potentials and edges of a bulk crystal in our DFT code (32 atoms): 22 s on 16 vCPUs (Intel Xeon).", "HSE06 band edges of a bulk crystal in our DFT code (32 atoms): 7 s on 60 vCPUs (AMD EPYC).", "r²SCAN+rVV10 relaxation of a slab in our DFT code, 5 runs (100 to 356 atoms): 400 to 4,043 s each on 16 vCPUs (Intel Xeon).", "r²SCAN+rVV10 single point of a slab in our DFT code, 2 runs (356 atoms): 599 to 787 s each on 60 vCPUs (Intel Xeon).", "r²SCAN+rVV10 single point of a slab in our DFT code, 3 runs (100 to 256 atoms): 130 to 396 s each on 16 vCPUs (Intel Xeon).", "r²SCAN+rVV10 relaxation of a slab in our DFT code (356 atoms): 2,398 s on 60 vCPUs (Intel Xeon).", "r²SCAN+rVV10 relaxation of a slab in our DFT code, with no result as it stopped with an error, 2 runs: 631 to 850 s each on 16 vCPUs (Intel Xeon)."]}